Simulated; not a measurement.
{"series": "Ordered monolayers: R–C≡CH → RCC* + ½ H₂; bare Al(111); 4.84 molecules per nm²", "what_changes": "the tail", "about": "These values are gathered from the members' own records, and the series may have further members that aren't given here. A pair of members is compared in the methods that have both. The methods disagree on it if two put it in opposite orders, each by more than any stated margin, and it's otherwise too close to tell if one is within that margin. Signs are counted likewise. A percentage is null where the mean size is within the margin. Agreement between methods doesn't show that they're right.", "quantities": [{"quantity": "the energy of the equation, per molecule, in eV", "methods_and_checks": ["Plane-wave PAW DFT in VASP 6.6.1, at 0 K with no vibrations. rev-vdW-DF2 relaxed the structures, and r²SCAN+rVV10, optB88-vdW and BEEF-vdW are single points on those. This slab is thin: in single points with six more planes, three layers bound 0.05 to 0.14 eV (3 to 4%) more weakly, and their changes of work function were up to 0.1 eV (8%) more negative. These calculations missed our marks against measured monolayers, as their changes of work function are off by 69 to 87%, mostly too negative, and their energies are unchecked. A second, harder search of 55 random layers found a packing over 0.1 eV lower for 3 of them, by up to 0.3 eV (16%). It moved their changes of work function, which depend strongly on the packing, by about 0.14 eV (12%) on average, and by up to 1.6 eV."], "members": [{"member": "R = butyl", "rev-vdW-DF2": -0.76, "r²SCAN+rVV10": -0.69, "optB88-vdW": -0.94, "BEEF-vdW": -0.59}, {"member": "R = phenyl", "rev-vdW-DF2": -0.89, "r²SCAN+rVV10": -0.91, "optB88-vdW": -1.09, "BEEF-vdW": -0.7}, {"member": "R = octyl", "rev-vdW-DF2": -1.09, "r²SCAN+rVV10": -1.06, "optB88-vdW": -1.41, "BEEF-vdW": -0.76}, {"member": "R = dodecyl", "rev-vdW-DF2": -1.41, "r²SCAN+rVV10": -1.39, "optB88-vdW": -1.88, "BEEF-vdW": -0.97}, {"member": "R = octadecyl", "rev-vdW-DF2": -1.92, "r²SCAN+rVV10": -1.91, "optB88-vdW": -2.6, "BEEF-vdW": -1.34}], "agreement": {"margin": 0.1, "all methods": {"on_each_member's_sign": {"agree": 5, "disagree": 0}, "on_each_pair's_order": {"agree": 9, "disagree": 0, "too_close_to_tell": 1}}, "r²SCAN+rVV10 against rev-vdW-DF2": {"on_each_member's_sign": {"agree": 5, "disagree": 0}, "on_each_pair's_order": {"agree": 10, "disagree": 0}, "mean_difference": 0.022, "mean_absolute_difference_as_percent_of_the_mean_size": 2.5, "mean_absolute_difference_in_changes_between_members_as_percent_of_their_mean_size": 7.0}, "optB88-vdW against rev-vdW-DF2": {"on_each_member's_sign": {"agree": 5, "disagree": 0}, "on_each_pair's_order": {"agree": 10, "disagree": 0}, "mean_difference": -0.37, "mean_absolute_difference_as_percent_of_the_mean_size": 30.5, "mean_absolute_difference_in_changes_between_members_as_percent_of_their_mean_size": 44.7}, "BEEF-vdW against rev-vdW-DF2": {"on_each_member's_sign": {"agree": 5, "disagree": 0}, "on_each_pair's_order": {"agree": 9, "disagree": 0, "too_close_to_tell": 1}, "mean_difference": 0.342, "mean_absolute_difference_as_percent_of_the_mean_size": 28.2, "mean_absolute_difference_in_changes_between_members_as_percent_of_their_mean_size": 37.7}}}, {"quantity": "the change of work function, in eV", "methods_and_checks": ["Plane-wave PAW DFT in VASP 6.6.1, at 0 K with no vibrations. rev-vdW-DF2 relaxed the structures, and r²SCAN+rVV10, optB88-vdW and BEEF-vdW are single points on those. This slab is thin: in single points with six more planes, three layers bound 0.05 to 0.14 eV (3 to 4%) more weakly, and their changes of work function were up to 0.1 eV (8%) more negative. These calculations missed our marks against measured monolayers, as their changes of work function are off by 69 to 87%, mostly too negative, and their energies are unchecked. A second, harder search of 55 random layers found a packing over 0.1 eV lower for 3 of them, by up to 0.3 eV (16%). It moved their changes of work function, which depend strongly on the packing, by about 0.14 eV (12%) on average, and by up to 1.6 eV."], "members": [{"member": "R = butyl", "rev-vdW-DF2": -1.39, "r²SCAN+rVV10": -1.52, "optB88-vdW": -1.35, "BEEF-vdW": -1.33}, {"member": "R = phenyl", "rev-vdW-DF2": -1.07, "r²SCAN+rVV10": -1.17, "optB88-vdW": -1.0, "BEEF-vdW": -0.99}, {"member": "R = octyl", "rev-vdW-DF2": -1.44, "r²SCAN+rVV10": -1.58, "optB88-vdW": -1.39, "BEEF-vdW": -1.38}, {"member": "R = dodecyl", "rev-vdW-DF2": -1.45, "r²SCAN+rVV10": -1.57, "optB88-vdW": -1.38, "BEEF-vdW": -1.38}, {"member": "R = octadecyl", "rev-vdW-DF2": -1.45, "r²SCAN+rVV10": -1.58, "optB88-vdW": -1.39, "BEEF-vdW": -1.39}], "agreement": {"margin": 0.3, "all methods": {"on_each_member's_sign": {"agree": 5, "disagree": 0}, "on_each_pair's_order": {"agree": 4, "disagree": 0, "too_close_to_tell": 6}}, "r²SCAN+rVV10 against rev-vdW-DF2": {"on_each_member's_sign": {"agree": 5, "disagree": 0}, "on_each_pair's_order": {"agree": 4, "disagree": 0, "too_close_to_tell": 6}, "mean_difference": -0.124, "mean_absolute_difference_as_percent_of_the_mean_size": 9.1, "mean_absolute_difference_in_changes_between_members_as_percent_of_their_mean_size": null}, "optB88-vdW against rev-vdW-DF2": {"on_each_member's_sign": {"agree": 5, "disagree": 0}, "on_each_pair's_order": {"agree": 4, "disagree": 0, "too_close_to_tell": 6}, "mean_difference": 0.058, "mean_absolute_difference_as_percent_of_the_mean_size": 4.3, "mean_absolute_difference_in_changes_between_members_as_percent_of_their_mean_size": null}, "BEEF-vdW against rev-vdW-DF2": {"on_each_member's_sign": {"agree": 5, "disagree": 0}, "on_each_pair's_order": {"agree": 4, "disagree": 0, "too_close_to_tell": 6}, "mean_difference": 0.066, "mean_absolute_difference_as_percent_of_the_mean_size": 4.9, "mean_absolute_difference_in_changes_between_members_as_percent_of_their_mean_size": null}}}]}